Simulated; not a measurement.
{"property": "wetting of a surface by a metal: the energies of its first pseudomorphic layers", "metal": "W", "substrate": "Pd(111)", "series": ["Whole layers on Pd(111), by the metal", "Whole layers of W, by the substrate"], "slab": "The slab was cut from the bulk crystal, and its lowest 2 atoms are held. Its cell has 8 atoms.", "method": "Plane-wave PAW DFT, with a dipole correction, a 17×17 k-mesh and 0.15 eV of Gaussian smearing, from which the energies are extrapolated to none. r²SCAN+rVV10 (cutoff 450 eV) chose the structures. PBEsol (420 eV), rev-vdW-DF2 (420 eV) and RPBE (420 eV) relaxed those again wherever they give a value, with no wider search. Each of these has its own lattice constant. In the DFT code each final energy had a search for lower electronic states with collinear spins, which doesn't try every magnetic order. There is no spin–orbit, zero-point or thermal term, and no vibrations were calculated. The free atom is in each method's lowest state, which needn't be the real atom's.", "search": "Each layer has one atom in the face's smallest cell. It was relaxed from each deep hollow of the best stack so far. Each method then relaxed the best again from a shifted start with no symmetry, while the other places may be saddles. The buried layer began as the first, with its atom and the substrate's top one swapped. The face's smallest cell allows nothing with a longer period, such as a slightly denser or looser layer, a dislocation, a ripple, or an alloy or antiferromagnetic order within a layer, any of which could lie lower. The clean face is unreconstructed too, which favours wetting where the real one reconstructs.", "definitions": "A layer's energy is the best stack's with it less the best without it, for each atom, over the unstrained bulk metal. If the first is negative, a whole layer is lower than large islands on this bare surface, so the metal wets it in equilibrium. If it's positive, this pseudomorphic layer alone doesn't wet.", "known_errors": "This method missed our own mark against measurements. In r²SCAN+rVV10 the first layer's sign gave the observed growth in 29 of 35 pairs, and wrongly said 'wets' in 1 and 'does not wet' in 5, while guessing that metals alone are wetted gets 29. Most of the latter misses are cobalt's. Real growth needn't be in equilibrium, and no nitride or carbide was among those pairs. On twelve of their own faces, metals' layers, which should be zero, were within 0.04 eV of it (about 1% of their cohesive energies). The smallest cell can hold a layer that isn't stable. Growing a stack layer by layer can miss a lower one. ", "doubts": ["Some of these results are doubtful; see the notes after them."], "layers'_energies_over_the_bulk_metal_eV": {"layer 1": {"r²SCAN+rVV10": 0.82, "PBEsol": 0.66, "rev-vdW-DF2": 0.69, "RPBE": 0.81}, "layer 2": {"r²SCAN+rVV10": 0.35, "PBEsol": 0.3, "rev-vdW-DF2": 0.27, "RPBE": 0.25}, "layer 3": {"r²SCAN+rVV10": 0.46, "PBEsol": 0.42, "rev-vdW-DF2": 0.39, "RPBE": 0.38}}, "agreement_on_the_sign": {"layer 1": "all 4 methods agree", "layer 2": "all 4 methods agree", "layer 3": "all 4 methods agree"}, "first_layer's_change_of_the_surface_energy_J_per_m2": {"r²SCAN+rVV10": 2.01, "PBEsol": 1.62, "rev-vdW-DF2": 1.65, "RPBE": 1.89}, "first_layer's_binding_against_free_atoms_eV": {"r²SCAN+rVV10": 7.53, "PBEsol": 8.49, "rev-vdW-DF2": 8.05, "RPBE": 6.85}, "first_layer_buried_under_the_substrate's_top_layer_over_lying_on_it_eV": {"r²SCAN+rVV10": -0.88, "PBEsol": -0.92, "rev-vdW-DF2": -0.92, "RPBE": -0.98}, "free_atom's_unpaired_electrons": {"r²SCAN+rVV10": 6.0, "PBEsol": 6.0, "rev-vdW-DF2": 6.0, "RPBE": 6.0}, "bulk_metal_cohesive_energy_eV": {"r²SCAN+rVV10": 8.35, "PBEsol": 9.14, "rev-vdW-DF2": 8.73, "RPBE": 7.65}, "in_r²SCAN+rVV10": {"surface_cell_ang": [[2.751, 0.0], [1.375, 2.382]], "bulk_metal": "bcc, with a = 3.162 Å", "principal_strains_of_the_layers_percent": {"against its own bcc (110)": [6.6, -13.0], "against fcc (111) at the same volume per atom": [-2.3, -2.3]}, "clean_slab": {"work_function_eV": 5.26}, "with 1 layer": {"neighbours_beneath_from_the_first_layer_up": ["3 Pd at 2.68 Å, and straight above Pd at a depth of 6.73 Å"], "top_layer's_other_places_over_this_one_eV": {"3 Pd at 2.68 Å, and straight above Pd at a depth of 4.46 Å": 0.03}, "bader_charges_from_the_first_layer_up_e": [0.3], "Hirshfeld_moments_from_the_first_layer_up_muB": [-0.01], "top_layer's_d_band_centre_within_-10_to_8_eV_of_the_Fermi_level_eV": -0.01, "work_function_eV": 5.75, "atoms_ang": ["Pd 1.376 0.794 2.000", "Pd 2.751 1.588 4.246", "Pd -0.001 0.001 6.486", "Pd 1.373 0.796 8.734", "Pd 2.747 1.591 10.982", "Pd -0.006 0.003 13.235", "Pd 1.368 0.798 15.506", "Pd 2.743 1.593 17.811", "W 4.118 2.387 19.966"]}, "with 2 layers": {"neighbours_beneath_from_the_first_layer_up": ["1 Pd at 2.71 Å and 2 Pd at 2.72 Å, and straight above Pd at a depth of 6.77 Å", "1 W at 2.63 Å and 1 W at 2.89 Å"], "bader_charges_from_the_first_layer_up_e": [0.33, -0.04], "Hirshfeld_moments_from_the_first_layer_up_muB": [-0.01, -0.01], "top_layer's_d_band_centre_within_-10_to_8_eV_of_the_Fermi_level_eV": 0.2, "work_function_eV": 5.42, "atoms_ang": ["Pd 1.376 0.794 2.000", "Pd 2.751 1.588 4.246", "Pd 0.001 -0.003 6.486", "Pd 1.377 0.787 8.735", "Pd 2.753 1.578 10.983", "Pd 0.001 -0.011 13.236", "Pd 1.378 0.782 15.502", "Pd 2.756 1.577 17.805", "W 4.145 2.361 20.006", "W 6.367 3.945 22.362"]}, "with 3 layers": {"neighbours_beneath_from_the_first_layer_up": ["2 Pd at 2.70 Å and 1 Pd at 2.71 Å, and straight above Pd at a depth of 6.76 Å", "1 W at 2.76 Å, 1 W at 2.87 Å and 1 W at 3.15 Å", "1 W at 2.61 Å and 1 W at 2.83 Å"], "bader_charges_from_the_first_layer_up_e": [0.29, 0.08, -0.06], "Hirshfeld_moments_from_the_first_layer_up_muB": [-0.01, 0.0, 0.0], "top_layer's_d_band_centre_within_-10_to_8_eV_of_the_Fermi_level_eV": 0.18, "work_function_eV": 5.46, "atoms_ang": ["Pd 1.376 0.794 2.000", "Pd 2.751 1.588 4.246", "Pd 0.003 0.002 6.486", "Pd 1.380 0.798 8.735", "Pd 2.759 1.595 10.983", "Pd 0.009 0.010 13.237", "Pd 1.387 0.807 15.504", "Pd 2.767 1.601 17.811", "W 4.158 2.398 20.002", "W 6.488 3.882 22.426", "W 7.153 4.833 24.764"]}, "with the buried layer": {"top_atoms_ang": ["Pd -0.001 0.000 13.255", "Pd 1.374 0.794 15.557", "W 2.750 1.589 17.739", "Pd 5.501 3.177 19.918"]}}, "notes_on_the_results": {"doubts": ["The clean slab is magnetic in r²SCAN+rVV10 and RPBE, which may be an artefact, and the energies there include whatever of that magnetism the metal quenches."]}, "run_times": ["r²SCAN+rVV10 relaxation of a bulk metal in the DFT code, 2 runs (1 atoms): 9 s each on 8 vCPUs (AMD EPYC).", "r²SCAN+rVV10 relaxation of a clean slab (8 atoms): 162 s on 16 vCPUs (AMD EPYC).", "r²SCAN+rVV10 relaxation of whole layers, with the search for lower states, in the DFT code, 10 runs (9 to 11 atoms): 252 to 976 s each on 8 vCPUs (AMD EPYC).", "r²SCAN+rVV10 relaxation of whole layers from a shifted start, with no symmetry, in the DFT code, 4 runs (9 to 11 atoms): 86 to 309 s each on 8 vCPUs (AMD EPYC).", "PBEsol relaxation of a bulk metal in the DFT code, 2 runs (1 atoms): 7 to 8 s each on 8 vCPUs (AMD EPYC).", "PBEsol relaxation of a clean slab (8 atoms): 14 s on 16 vCPUs (AMD EPYC).", "PBEsol relaxation of whole layers, with the search for lower states, in the DFT code, 4 runs (9 to 11 atoms): 135 to 250 s each on 8 vCPUs (AMD EPYC).", "PBEsol relaxation of whole layers from a shifted start, with no symmetry, in the DFT code, 4 runs (9 to 11 atoms): 37 to 84 s each on 8 vCPUs (AMD EPYC).", "rev-vdW-DF2 relaxation of a bulk metal in the DFT code, 2 runs (1 atoms): 9 to 12 s each on 8 vCPUs (AMD EPYC).", "rev-vdW-DF2 relaxation of a clean slab (8 atoms): 10 s on 16 vCPUs (AMD EPYC).", "rev-vdW-DF2 relaxation of whole layers, with the search for lower states, in the DFT code, 4 runs (9 to 11 atoms): 180 to 420 s each on 8 vCPUs (AMD EPYC).", "rev-vdW-DF2 relaxation of whole layers from a shifted start, with no symmetry, in the DFT code, 4 runs (9 to 11 atoms): 111 to 525 s each on 8 vCPUs (AMD EPYC).", "RPBE relaxation of a bulk metal in the DFT code, 2 runs (1 atoms): 7 to 12 s each on 8 vCPUs (AMD EPYC).", "RPBE relaxation of a clean slab (8 atoms): 8 s on 16 vCPUs (AMD EPYC).", "RPBE relaxation of whole layers, with the search for lower states, in the DFT code, 4 runs (9 to 11 atoms): 161 to 280 s each on 8 vCPUs (AMD EPYC).", "RPBE relaxation of whole layers from a shifted start, with no symmetry, in the DFT code, 4 runs (9 to 11 atoms): 71 to 423 s each on 8 vCPUs (AMD EPYC, Intel Xeon).", "r²SCAN+rVV10 single point of a clean slab, with the search for lower states, in the DFT code (8 atoms): 124 s on 16 vCPUs (AMD EPYC).", "r²SCAN+rVV10 states of a free atom in the DFT code (1 atoms): 31 s on 8 vCPUs (AMD EPYC).", "PBEsol single point of a clean slab, with the search for lower states, in the DFT code (8 atoms): 56 s on 16 vCPUs (AMD EPYC).", "PBEsol states of a free atom in the DFT code (1 atoms): 13 s on 8 vCPUs (AMD EPYC).", "rev-vdW-DF2 single point of a clean slab, with the search for lower states, in the DFT code (8 atoms): 54 s on 16 vCPUs (AMD EPYC).", "rev-vdW-DF2 states of a free atom in the DFT code (1 atoms): 30 s on 8 vCPUs (AMD EPYC).", "RPBE single point of a clean slab, with the search for lower states, in the DFT code (8 atoms): 65 s on 16 vCPUs (AMD EPYC).", "RPBE states of a free atom in the DFT code (1 atoms): 13 s on 8 vCPUs (AMD EPYC)."]}